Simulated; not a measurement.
{"formula": "Ir3Ga2B", "space_group": "Pmm2", "property": "plasma frequency and Fermi velocity", "method": {"name": "r²SCAN", "program": "The DFT code and BoltzTraP2 26.3.1", "known_error": "In our tests on 28 metals, its plasma frequencies missed the measured ones by 13% in the median and were mostly too high, most of all in the magnets Fe and FeSn, at 1.7 and 2.6 times the measured."}, "notes": ["BoltzTraP2 interpolated the bands from 432 irreducible k-points. The sums over the Fermi surface are at 300 K, without spin–orbit coupling. The plasma frequency is Drude's, unscreened. All electrons are taken to have one mean free path λ, which isn't calculated. Correlations that make electrons heavier are left out."], "values": {"plasma_frequency_eV": 5.34, "rms_fermi_velocity_1e5_m_per_s": 7.71, "resistivity_times_mean_free_path_1e-16_ohm_m2": 13.7, "lowest_plasma_frequency_eV": 4.6, "highest_plasma_frequency_eV": 5.79, "resistivity_times_mean_free_path_along_best_axis_1e-16_ohm_m2": 11.6, "resistivity_times_mean_free_path_along_worst_axis_1e-16_ohm_m2": 18.9}, "structure": {"cell": {"a": 2.831, "b": 2.914, "c": 9.604}, "sites": [["Ir", "1a", 0, 0, 0], ["Ir", "1a", 0, 0, 0.3372], ["Ir", "1b", 0, 0.5, 0.6012], ["Ga", "1d", 0.5, 0.5, 0.1721], ["Ga", "1d", 0.5, 0.5, 0.8278], ["B", "1c", 0.5, 0, 0.5096]], "relaxed_in": "r²SCAN", "starting_structure": "a guess, made by putting other elements into another crystal's structure, and relaxing or resizing it with learned potentials"}, "ground_state": {"method": "r²SCAN", "program": "dft", "energy_above_hull_meV_per_atom": 18, "magnetic_order": "none"}, "notes_on_the_results": {"notes": ["The plasma frequency is 5.79 eV along b, 5.54 along a and 4.60 along c, with a root mean square of 5.34. On their own k-mesh, these sums have 0.24 states per eV and atom at the Fermi level.", "The resistivity times λ is 11.6 × 10⁻¹⁶ Ω m² along b, 12.5 along a and 18.9 along c, with a harmonic mean of 13.7."]}, "run_times": {"this_property": ["r²SCAN single point with band energies, 2 runs (6 atoms, 540 k-points): 13 s (bands at 175 k-points) and 27 s (bands at 320 k-points) on 4 vCPUs (AMD EPYC).", "r²SCAN single point with band energies (6 atoms, 540 k-points, bands at 432 k-points): 9 s on 16 vCPUs (AMD EPYC).", "BoltzTraP2, band interpolation and Boltzmann transport, 2 runs (6 atoms, 6 bands): 10 s (175 irreducible k-points) and 11 s (432 irreducible k-points) on 4 vCPUs (AMD EPYC).", "Together these used 6.5 vCPU-minutes."]}}